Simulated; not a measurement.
{"property": "segregation of a dopant, solute or vacancy to a planar fault", "host": "SiC", "host_structure": "4H", "fault": "triple Shockley stacking fault (5,3) on (0 0 0 1)", "guest": "interstitial Li, at a charge of +1", "series": ["Interstitials at the triple Shockley stacking fault (5,3) on (0 0 0 1) in 4H-SiC"], "definition": "A segregation energy is that of the cell with the guest at a site, less that with it at the reference, 12.9 Å from the fault's middle. A negative one means that the fault binds the guest. The fault's numbers are Zhdanov's, counted towards the Si face. The cell has a uniform background of opposite charge, and no free carriers. The record is for this charge alone, which needn't be the stable one. The fault is polar: in r²SCAN an electron's potential energy steps by −0.251 eV across it, as the height rises towards the cation face. So a positive guest lies 0.251 eV higher anywhere above the fault, until free carriers screen the step. Its energies are shifted to count from the crystal on the other side, with the repeated cell's own field taken out. Every method takes r²SCAN's step, so they agree more than they otherwise would. ", "method": "r²SCAN in VASP 6.6.1, with plane waves and PAW, in a fixed periodic cell of 288 sites, in which the faults lie 30 Å apart and the guest 10.7 Å from its images. The learned potential PET-MAD, which knows no charge, relaxed 37 starts, in the empty spheres and bonds near the fault and far from it. r²SCAN relaxed every atom from 28 starts, among them the potential's lowest forms, shaken and without symmetry. It took the PAW files C, Si and Li_sv, and our own optimiser moved the atoms. Any Bader charges are critic2's, on VASP's grid, and any moments are within the PAW spheres. The plane waves had a cutoff of 520 eV, with Gaussian smearing of 0.01 eV, and energies are taken to zero width. The k-mesh was 2×2×1, shifted off Γ. Each final structure was run with and without spin, unless it had closed shells and a gap of over 0.4 eV, and the lower state kept. HSE06 and PBEsol repeated the main sites as single points on r²SCAN's structures, at 520 and 520 eV. The structures were scaled by 1.001 for PBEsol, which brings the pure host to that functional's own volume. HSE06 began from r²SCAN's spin, at the one k-point (¼, ¼, ¼) and with a coarser grid for the orbitals, and its energies add r²SCAN's change from those to its own mesh and grid. There is no spin–orbit coupling, and no vibration or temperature. Neighbours are listed out to 2.30 Å, or to 1.22 times the nearest one's distance if that is more. The clean fault's and the perfect crystal's values are from smaller cells, with their own meshes and cutoffs. VASP's warning BRMIX is harmless where it comes from starting a charged cell with neutral atoms' densities.", "known_errors": "No segregation energy has been checked against a measurement. Wider or longer cells moved ten guests' energies by 0.003 eV (3%) on average, and at most by 0.019. A search with about three times the starts, and harder shakes, changed one of 32 cases drawn at random by over 0.01 eV: an interstitial H, by 0.08. None of those guests had a lone pair. Any checks and tests that are quoted were made in another program, our DFT code, on like cells. On 33 cases in semiconductors, the two programs' segregation energies differed on average by 0.005 eV (2%) in r²SCAN and 0.004 (2%) in HSE06, and at most by 0.04 of 1.5 eV.", "doubts": ["Some of these results are doubtful; see the notes after them."], "segregation_energy_on_the_lowest_site_found_near_the_fault's_middle_eV": {"r2SCAN": 0.066, "HSE06": 0.063, "PBEsol": 0.064}, "agreement": "The methods agree on the sign. They span 0.003, or 5% of their mean size.", "sites": [{"height_ang": 0.3, "segregation_energy_eV": {"r2SCAN": 0.184}, "r2SCAN": {"neighbours_ang": "4 C at 1.891, 3 Si at 2.262, 3 Si at 2.267", "bader_charge_e": 0.8, "gap_on_a_mesh_that_misses_the_band_edges_eV": 2.04}}, {"height_ang": -0.31, "segregation_energy_eV": {"r2SCAN": 1.575}, "r2SCAN": {"neighbours_ang": "4 Si at 2.038, 3 C at 2.157, 3 C at 2.165", "bader_charge_e": 0.8, "gap_on_a_mesh_that_misses_the_band_edges_eV": 2.02}}, {"height_ang": -2.21, "segregation_energy_eV": {"r2SCAN": 0.13, "HSE06": 0.13, "PBEsol": 0.128}, "r2SCAN": {"neighbours_ang": "3 C at 1.889, 1 C at 1.895, 3 Si at 2.260, 3 Si at 2.266", "bader_charge_e": 0.8, "gap_on_a_mesh_that_misses_the_band_edges_eV": 2.01}}, {"height_ang": 2.67, "segregation_energy_eV": {"r2SCAN": 0.377}, "r2SCAN": {"neighbours_ang": "1 C at 1.942, 2 C at 1.948, 1 Si at 2.192, 2 Si at 2.197, 2 Si at 2.341, 1 Si at 2.347", "bader_charge_e": 0.8, "gap_on_a_mesh_that_misses_the_band_edges_eV": 2.13}}, {"height_ang": -2.83, "segregation_energy_eV": {"r2SCAN": 1.526}, "r2SCAN": {"neighbours_ang": "4 Si at 2.037, 5 C at 2.161, 1 C at 2.165", "bader_charge_e": 0.8, "gap_on_a_mesh_that_misses_the_band_edges_eV": 2.01}}, {"height_ang": -4.72, "segregation_energy_eV": {"r2SCAN": 0.066, "HSE06": 0.063, "PBEsol": 0.064}, "r2SCAN": {"neighbours_ang": "2 C at 1.887, 2 C at 1.894, 1 Si at 2.258, 5 Si at 2.264", "bader_charge_e": 0.8, "gap_on_a_mesh_that_misses_the_band_edges_eV": 2.04}}, {"height_ang": 4.72, "segregation_energy_eV": {"r2SCAN": 1.59}, "r2SCAN": {"neighbours_ang": "4 Si at 2.037, 6 C at 2.160", "bader_charge_e": 0.8, "gap_on_a_mesh_that_misses_the_band_edges_eV": 2.21}}, {"height_ang": -12.27, "segregation_energy_eV": {"r2SCAN": 0.0}, "r2SCAN": {"neighbours_ang": "3 C at 1.889, 1 C at 1.892, 3 Si at 2.262, 3 Si at 2.266", "bader_charge_e": 0.8, "gap_on_a_mesh_that_misses_the_band_edges_eV": 2.4}}, {"height_ang": 12.28, "segregation_energy_eV": {"r2SCAN": 1.637}, "r2SCAN": {"neighbours_ang": "2 Si at 2.035, 2 Si at 2.041, 1 C at 2.149, 2 C at 2.154, 2 C at 2.165, 1 C at 2.169", "bader_charge_e": 0.8, "gap_on_a_mesh_that_misses_the_band_edges_eV": 2.45}}, {"height_ang": 12.89, "role": "the reference", "stands_at_eV": 0.251, "r2SCAN": {"neighbours_ang": "4 C at 1.889, 3 Si at 2.261, 3 Si at 2.268", "bader_charge_e": 0.8, "gap_on_a_mesh_that_misses_the_band_edges_eV": 2.47}}, {"height_ang": -12.89, "segregation_energy_eV": {"r2SCAN": 1.386}, "r2SCAN": {"neighbours_ang": "1 Si at 2.031, 3 Si at 2.041, 1 C at 2.145, 4 C at 2.160, 1 C at 2.174", "bader_charge_e": 0.8, "gap_on_a_mesh_that_misses_the_band_edges_eV": 2.42}}, {"height_ang": -14.95, "segregation_energy_eV": {"r2SCAN": 0.184}, "r2SCAN": {"neighbours_ang": "2 C at 1.944, 1 C at 1.950, 2 Si at 2.193, 1 Si at 2.199, 1 Si at 2.340, 2 Si at 2.345", "bader_charge_e": 0.8, "gap_on_a_mesh_that_misses_the_band_edges_eV": 2.47}}], "clean_fault_r2SCAN": {"energy_mJ_per_m2": -3.8, "expansion_along_the_normal_ang": -0.014, "volume_for_each_site_ang3": 10.31}, "perfect_crystal_r2SCAN": {"space_group": "P6_3mc (186)", "unstrained_cell_to_which_the_indices_refer": {"a_ang": 3.076, "b_ang": 3.076, "c_ang": 10.071, "alpha": 90.0, "beta": 90.0, "gamma": 120.0}, "bulk_modulus_at_fixed_shape_and_sites_GPa": 228, "unstrained_gap_on_its_own_denser_mesh_eV": 2.61}, "structures_r2SCAN": {"about": "The atoms are those nearest the guest, in Å from it, with z along the fault's normal.", "cell_ang": [[9.228, -5.328, 0.0], [0.0, 10.655, 0.0], [-1.538, -0.888, 30.199]], "at_a_height_of_-4.72_ang": ["Li 0.000 0.000 0.000", "C -1.539 0.893 0.629", "C 0.004 -1.780 0.630", "C 1.546 0.892 0.629", "C 0.004 0.002 -1.895", "Si -1.594 -0.921 1.308", "Si -1.594 0.925 -1.314", "Si 0.004 1.848 1.307", "Si 0.004 -1.843 -1.314", "Si 1.602 -0.921 1.307", "Si 1.601 0.924 -1.313"], "at_the_reference": ["Li 0.000 0.000 0.000", "C -0.002 0.000 -1.887", "C 1.541 0.890 0.634", "C -0.001 -1.781 0.634", "C -1.544 0.890 0.635", "Si 1.595 0.922 -1.308", "Si -0.002 -1.845 -1.308", "Si -1.599 0.921 -1.307", "Si -0.002 1.843 1.320", "Si 1.595 -0.922 1.320", "Si -1.598 -0.922 1.320"]}, "notes_on_the_results": {"doubts": ["The lowest is the outermost on the polar step's low side, so its energy is probably a part of that step, and would fall towards zero farther out."]}, "run_times": ["r²SCAN relaxation of the perfect crystal, in VASP (8 atoms): 614 s on 16 vCPUs (AMD EPYC).", "r²SCAN relaxation of a fault, with single points of it and of the perfect crystal, in VASP, 2 runs (24 to 48 atoms): 585 to 2,014 s each on 32 vCPUs (AMD EPYC, Intel Xeon).", "a search of a guest's sites and forms on the learned potential PET-MAD (288 atoms): 336 s on 16 vCPUs (AMD EPYC).", "r²SCAN runs of the wide cell without a guest, in VASP, 2 runs (288 atoms): 1,091 to 6,563 s each on 32 vCPUs (AMD EPYC).", "r²SCAN relaxation and single point of a guest at one site, in VASP, 28 runs (289 atoms): 4,032 to 13,082 s each on 32 vCPUs (AMD EPYC, Intel Xeon).", "HSE06 single points on r²SCAN's structures, in VASP, 3 runs (289 atoms): 2,729 to 3,789 s each on 32 vCPUs (AMD EPYC).", "PBEsol search for the perfect crystal's volume, in VASP (8 atoms): 41 s on 16 vCPUs (AMD EPYC).", "PBEsol single points on r²SCAN's structures, in VASP, 3 runs (289 atoms): 434 to 514 s each on 32 vCPUs (AMD EPYC)."]}